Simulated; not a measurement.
{"property": "ideal tensile strength", "host": "W", "host_structure": "A15", "load": "tension along [1 0 0]", "series": ["Ideal strengths of A15 W", "The ideal strength of A15 crystals in tension along [1 0 0]"], "definition": "The crystal is stretched along [1 0 0], which is z, with its atoms and the other five stresses relaxed. The x axis is along [0 1 0]. The ideal strength is the first peak of the true stress against the engineering strain, along a path that keeps the cell's periodicity and the symmetry that the load leaves. It is an upper bound for a crystal with no defects, and real ones usually fail far below it.", "method": "r²SCAN, PBEsol and RPBE each relaxed the crystal and followed its own path, in VASP 6.6.1 (a patched build), in a cell of 8 atoms with 686 k-points and Methfessel–Paxton smearing of 0.2 eV. All values are from plane waves to 600 eV and the PAW dataset W_sv_GW. Stresses were corrected for the basis's Pulay stress. An optimiser of ours relaxed whatever the load's symmetry leaves free, until what was left should change the stress by about 1% or 0.02 GPa, though a point, even the peak, can be some 6% high where the crystal is about to give way. The highest point was then nudged, within that symmetry, and relaxed again more tightly. A fall of under 2% or 0.12 GPa isn't counted as a peak. The peak is the highest calculated point, so its strain can be off by half a step, and its stress can be about 2% low. The runs had no spin, and at the highest stress a start from parallel moments found no lower state. r²SCAN's path was tested near its highest stress, and further back if it was unstable there. The test took the phonons by finite displacements (Phonopy), at the 4 wavevectors of a supercell of 32 atoms with 108 k-points, and long waves in every direction from the elastic constants under that stress. It misses instabilities at other wavevectors, and any that has healed by that strain. Wavevectors are in the conventional cell's reciprocal vectors. A long wave's stiffness isn't given where a phonon at Γ is imaginary. There is no spin–orbit coupling, zero-point motion or temperature.", "known_errors": "On the cases calculated so far, the main method missed its check against published measurements, most of them taken from abstracts or at second hand: the limit in tension should be at least the strength of the best whiskers, nanowires and sheets, and was 2.4 times that at the median of 31 axes. But it was over 10% below in 5, mostly fcc metals along [1 1 0], whose measurements are themselves doubtful. Over all, the order was right in 84% of the pairs whose measurements differ by over 30%. In a sample of cases, a finer k-mesh with less smearing moved most peaks by under 1%, but several metals' by up to 7%. Where a curve pauses, the mesh can also decide whether that pause counts as the first peak, and so change the value severalfold. Single points in a second code, our DFT code, on the same structures gave most peak stresses within 2%, and all over 1 GPa within 6%. A metal's first slope is less certain than its peak. ", "peak_stress_GPa": {"r2SCAN": 49.0, "PBEsol": 49.4, "RPBE": 44.6}, "agreement": "The methods span 4.8 GPa, or 10% of their mean size.", "strain_at_the_peak_percent": {"r2SCAN": 32.5, "PBEsol": 30.0, "RPBE": 30.0}, "how_the_path_ends": {"r2SCAN, PBEsol and RPBE": "The stress passes through a smooth peak."}, "earlier_instability": "In r²SCAN the path becomes unstable at about 13.2% strain and 41.2 GPa, which is 84% of its highest stress, by a soft phonon at q = (0, 0.5, 0.5). Beyond that the crystal would leave this path. It may fail there, or turn into a less symmetric form that carries more, which wasn't followed.", "peak_stress_over_modulus_under_this_load_r2SCAN": 0.085, "unstrained_crystal": {"space_group": "Pm-3n (223)", "conventional_cell_to_which_the_indices_refer": {"r2SCAN": {"a_ang": 5.051}, "PBEsol": {"a_ang": 5.032}, "RPBE": {"a_ang": 5.098}}, "modulus_under_this_load_from_the_elastic_constants_r2SCAN_GPa": 575, "the_same_from_a_parabola_through_the_path's_first_three_points_r2SCAN_GPa": 574, "structure_r2SCAN": {"cell_ang": [[0.0, 0.0, 5.051], [5.051, 0.0, 0.0], [0.0, 5.051, 0.0]], "atoms_ang": ["W 0.000 0.000 0.000", "W 2.525 2.525 2.525", "W 0.000 2.525 1.263", "W 0.000 2.525 3.788", "W 1.263 0.000 2.525", "W 3.788 0.000 2.525", "W 2.525 1.263 0.000", "W 2.525 3.788 0.000"]}}, "path_r2SCAN": {"columns": ["strain_percent", "stress_GPa", "energy_meV_per_atom", "volume_change_percent", "strain_along_x_percent", "strain_along_y_percent", "the_W–W_bond_that_stretches_most_ang"], "rows": ["0.0 | 0.0 | 0.0 | 0.0 | 0.0 | 0.0 | 2.525", "1.0 | 5.55 | 2.8 | 0.6 | -0.2 | -0.2 | 2.551", "2.5 | 13.2 | 16.8 | 1.5 | -0.5 | -0.5 | 2.588", "5.0 | 23.9 | 63.2 | 3.1 | -0.9 | -0.9 | 2.652", "7.5 | 32.2 | 132.4 | 4.6 | -1.4 | -1.4 | 2.715", "10.0 | 37.7 | 217.9 | 6.0 | -1.8 | -1.8 | 2.778", "12.5 | 40.6 | 312.5 | 7.3 | -2.4 | -2.4 | 2.841", "15.0 | 42.7 | 411.4 | 8.4 | -2.9 | -2.9 | 2.904", "17.5 | 45.0 | 514.9 | 9.8 | -3.3 | -3.3 | 2.967", "20.0 | 46.6 | 622.1 | 11.2 | -3.7 | -3.7 | 3.03", "22.5 | 47.7 | 731.5 | 12.7 | -4.1 | -4.1 | 3.094", "25.0 | 48.4 | 842.3 | 14.2 | -4.4 | -4.4 | 3.157", "27.5 | 48.8 | 953.6 | 15.6 | -4.8 | -4.8 | 3.22", "30.0 | 48.9 | 1064.6 | 17.1 | -5.1 | -5.1 | 3.283", "32.5 | 49.0 | 1175.3 | 18.7 | -5.3 | -5.3 | 3.346", "35.0 | 48.7 | 1285.0 | 20.3 | -5.6 | -5.6 | 3.409", "37.5 | 48.3 | 1393.4 | 21.9 | -5.8 | -5.8 | 3.472", "40.0 | 47.5 | 1500.0 | 23.5 | -6.1 | -6.1 | 3.536"]}, "tests_of_stability_r2SCAN": {"columns": ["strain_percent", "lowest_phonon", "stiffness_of_the_softest_long_wave_GPa"], "rows": ["10.0 | 1.63 THz at q = (0, 0.5, 0.5) | 33.5", "12.5 | 0.84 THz at q = (0, 0.5, 0.5) | 24.1", "15.0 | 1.80i THz at Γ | –", "22.5 | 3.32i THz at Γ | –"]}, "path_PBEsol_strain_percent_and_stress_GPa": "0.0 0.01; 1.0 5.52; 2.5 13.0; 5.0 23.5; 7.5 31.6; 10.0 37.0; 12.5 40.0; 15.0 42.5; 17.5 45.0; 20.0 46.7; 22.5 47.9; 25.0 48.7; 27.5 49.2; 30.0 49.4; 32.5 49.4; 35.0 49.1; 37.5 48.6; 40.0 47.9", "path_RPBE_strain_percent_and_stress_GPa": "0.0 0.02; 1.0 5.06; 2.5 11.9; 5.0 21.5; 7.5 28.9; 10.0 33.9; 12.5 36.7; 15.0 38.8; 17.5 40.9; 20.0 42.5; 22.5 43.5; 25.0 44.1; 27.5 44.5; 30.0 44.6; 32.5 44.5; 35.0 44.2; 37.5 43.7", "at_the_highest_stress_r2SCAN": {"space_group": "P4_2/mmc (131)", "stresses_xx_yy_zz_yz_xz_xy_GPa_tension_positive": [-0.02, -0.02, 49.0, 0.0, 0.0, 0.0], "bonds_in_the_cell_with_their_lengths_unstrained_and_here_ang": ["2 W–W: 2.53 to 3.35", "8 W–W: 2.82 to 3.54", "8 W–W: 2.82 to 2.92", "2 W–W: 2.53 to 2.45", "8 W–W: 2.82 to 2.69", "2 W–W: 2.53 to 2.33"], "structure": {"cell_ang": [[0.0, 0.0, 6.692], [4.781, 0.0, 0.0], [0.0, 4.781, 0.0]], "atoms_ang": ["W 0.000 0.000 0.000", "W 2.390 2.390 3.346", "W 0.000 2.390 1.673", "W 0.000 2.390 5.019", "W 1.167 0.000 3.346", "W 3.614 0.000 3.346", "W 2.390 1.223 0.000", "W 2.390 3.557 0.000"]}}, "run_times": ["r²SCAN relaxation of the crystal, in VASP (8 atoms): 375 s on 32 vCPUs (AMD EPYC).", "r²SCAN relaxations along the path, in VASP, 2 runs (8 atoms): 715 to 1,280 s each on 32 vCPUs (AMD EPYC, Intel Xeon).", "r²SCAN single point at the peak, and a trial of moments, in VASP (8 atoms): 318 s on 32 vCPUs (Intel Xeon).", "r²SCAN phonons and stiffness of the unstrained crystal, in VASP (32 atoms): 2,871 s on 32 vCPUs (AMD EPYC).", "r²SCAN phonons and stiffness of the strained crystal, in VASP, 4 runs (32 atoms): 3,929 to 8,644 s each on 32 vCPUs (AMD EPYC).", "PBEsol relaxation of the crystal, in VASP (8 atoms): 59 s on 32 vCPUs (AMD EPYC).", "PBEsol relaxations along the path, in VASP (8 atoms): 1,358 s on 32 vCPUs (AMD EPYC).", "RPBE relaxation of the crystal, in VASP (8 atoms): 53 s on 32 vCPUs (AMD EPYC).", "RPBE relaxations along the path, in VASP, 2 runs (8 atoms): 236 to 1,245 s each on 32 vCPUs (AMD EPYC, Intel Xeon)."]}